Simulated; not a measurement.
{"series": "One layer of a semiconductor on one of CuBiP₂Se₆", "what_changes": "the semiconductor, and with it the polar layer's strain", "about": "These values are gathered from the members' own records, and the series may have further members that aren't given here. A pair of members is compared in the methods that have both. The methods disagree on it if two put it in opposite orders, each by more than any stated margin, and it's otherwise too close to tell if one is within that margin. Signs are counted likewise. A percentage is null where the mean size is within the margin. Agreement between methods doesn't show that they're right.", "quantities": [{"quantity": "the change in energy as the polar layer's dipole turns towards the semiconductor, in meV/Å²", "methods_and_checks": ["Plane-wave PAW DFT in VASP, for free-standing layers with static nuclei, each in its method's own structure. Any values in HSE06 or the RPA are instead single points on the r²SCAN+rVV10 structures. Each layer's type of structure is assumed, and it may never have been made in that form. These junctions weren't checked against measurements."], "members": [{"member": "BN, with CuBiP₂Se₆ strained by +0.77%", "note": "Its own record lists a doubt.", "r²SCAN+rVV10": -0.8, "rev-vdW-DF2": -0.69, "optB86b-vdW": -0.74, "HSE06-D3(BJ)": -1.6}, {"member": "GaSe, with CuBiP₂Se₆ strained by −0.93%", "note": "Its own record lists a doubt.", "r²SCAN+rVV10": -0.4, "rev-vdW-DF2": -0.35, "optB86b-vdW": -0.4, "HSE06-D3(BJ)": -1.54}, {"member": "HfSe₂, with CuBiP₂Se₆ strained by −1%", "note": "Its own record lists a doubt.", "r²SCAN+rVV10": -0.6, "rev-vdW-DF2": -0.24, "optB86b-vdW": -0.3, "HSE06-D3(BJ)": -1.83}, {"member": "MoSe₂, with CuBiP₂Se₆ strained by +0.71%", "note": "Its own record lists a doubt.", "r²SCAN+rVV10": -1.05, "rev-vdW-DF2": -1.03, "optB86b-vdW": -1.05, "HSE06-D3(BJ)": -2.74}, {"member": "PtSe₂, with CuBiP₂Se₆ strained by −2.62%", "note": "Its own record lists a doubt.", "r²SCAN+rVV10": -0.41, "rev-vdW-DF2": -0.38, "optB86b-vdW": -0.35, "HSE06-D3(BJ)": -2.05}, {"member": "SnSe₂, with CuBiP₂Se₆ strained by +0.78%", "note": "Its own record lists a doubt.", "r²SCAN+rVV10": -0.67, "rev-vdW-DF2": -0.32, "optB86b-vdW": -0.39, "HSE06-D3(BJ)": -1.81}, {"member": "WSe₂, with CuBiP₂Se₆ strained by +0.74%", "note": "Its own record lists a doubt.", "r²SCAN+rVV10": -1.05, "rev-vdW-DF2": -1.04, "optB86b-vdW": -1.05, "HSE06-D3(BJ)": -2.84}, {"member": "ZrSe₂, with CuBiP₂Se₆ strained by +0.14%", "note": "Its own record lists a doubt.", "r²SCAN+rVV10": -0.61, "rev-vdW-DF2": -0.21, "optB86b-vdW": -0.28, "HSE06-D3(BJ)": -1.81}], "agreement": {"margin": 0.05, "all methods": {"on_each_member's_sign": {"agree": 8, "disagree": 0}, "on_each_pair's_order": {"agree": 13, "disagree": 9, "too_close_to_tell": 6}}, "rev-vdW-DF2 against r²SCAN+rVV10": {"on_each_member's_sign": {"agree": 8, "disagree": 0}, "on_each_pair's_order": {"agree": 19, "disagree": 5, "too_close_to_tell": 4}, "mean_difference": 0.166, "mean_absolute_difference_as_percent_of_the_mean_size": 23.8, "mean_absolute_difference_in_changes_between_members_as_percent_of_their_mean_size": 64.8}, "optB86b-vdW against r²SCAN+rVV10": {"on_each_member's_sign": {"agree": 8, "disagree": 0}, "on_each_pair's_order": {"agree": 19, "disagree": 3, "too_close_to_tell": 6}, "mean_difference": 0.129, "mean_absolute_difference_as_percent_of_the_mean_size": 18.4, "mean_absolute_difference_in_changes_between_members_as_percent_of_their_mean_size": 55.3}, "HSE06-D3(BJ) against r²SCAN+rVV10": {"on_each_member's_sign": {"agree": 8, "disagree": 0}, "on_each_pair's_order": {"agree": 16, "disagree": 7, "too_close_to_tell": 5}, "mean_difference": -1.33, "mean_absolute_difference_as_percent_of_the_mean_size": 190.2, "mean_absolute_difference_in_changes_between_members_as_percent_of_their_mean_size": 133.3}}}, {"quantity": "the change in the potential's step as the polar layer's dipole turns towards the semiconductor, in V", "methods_and_checks": ["Plane-wave PAW DFT in VASP, for free-standing layers with static nuclei, each in its method's own structure. Any values in HSE06 or the RPA are instead single points on the r²SCAN+rVV10 structures. Each layer's type of structure is assumed, and it may never have been made in that form. These junctions weren't checked against measurements."], "members": [{"member": "BN, with CuBiP₂Se₆ strained by +0.77%", "note": "Its own record lists a doubt.", "r²SCAN+rVV10": 0.583, "rev-vdW-DF2": 0.606, "optB86b-vdW": 0.605, "HSE06-D3(BJ)": 0.575}, {"member": "GaSe, with CuBiP₂Se₆ strained by −0.93%", "note": "Its own record lists a doubt.", "r²SCAN+rVV10": 0.565, "rev-vdW-DF2": 0.578, "optB86b-vdW": 0.584, "HSE06-D3(BJ)": 0.562}, {"member": "HfSe₂, with CuBiP₂Se₆ strained by −1%", "note": "Its own record lists a doubt.", "r²SCAN+rVV10": 0.585, "rev-vdW-DF2": 0.623, "optB86b-vdW": 0.628, "HSE06-D3(BJ)": 0.577}, {"member": "MoSe₂, with CuBiP₂Se₆ strained by +0.71%", "note": "Its own record lists a doubt.", "r²SCAN+rVV10": 0.58, "rev-vdW-DF2": 0.644, "optB86b-vdW": 0.65, "HSE06-D3(BJ)": 0.581}, {"member": "PtSe₂, with CuBiP₂Se₆ strained by −2.62%", "note": "Its own record lists a doubt.", "r²SCAN+rVV10": 0.512, "rev-vdW-DF2": 0.522, "optB86b-vdW": 0.523, "HSE06-D3(BJ)": 0.53}, {"member": "SnSe₂, with CuBiP₂Se₆ strained by +0.78%", "note": "Its own record lists a doubt.", "r²SCAN+rVV10": 0.532, "rev-vdW-DF2": 0.547, "optB86b-vdW": 0.556, "HSE06-D3(BJ)": 0.528}, {"member": "WSe₂, with CuBiP₂Se₆ strained by +0.74%", "note": "Its own record lists a doubt.", "r²SCAN+rVV10": 0.578, "rev-vdW-DF2": 0.638, "optB86b-vdW": 0.645, "HSE06-D3(BJ)": 0.579}, {"member": "ZrSe₂, with CuBiP₂Se₆ strained by +0.14%", "note": "Its own record lists a doubt.", "r²SCAN+rVV10": 0.569, "rev-vdW-DF2": 0.618, "optB86b-vdW": 0.624, "HSE06-D3(BJ)": 0.559}], "agreement": {"margin": 0.01, "all methods": {"on_each_member's_sign": {"agree": 8, "disagree": 0}, "on_each_pair's_order": {"agree": 17, "disagree": 1, "too_close_to_tell": 10}}, "rev-vdW-DF2 against r²SCAN+rVV10": {"on_each_member's_sign": {"agree": 8, "disagree": 0}, "on_each_pair's_order": {"agree": 18, "disagree": 1, "too_close_to_tell": 9}, "mean_difference": 0.034, "mean_absolute_difference_as_percent_of_the_mean_size": 6.0, "mean_absolute_difference_in_changes_between_members_as_percent_of_their_mean_size": 89.0}, "optB86b-vdW against r²SCAN+rVV10": {"on_each_member's_sign": {"agree": 8, "disagree": 0}, "on_each_pair's_order": {"agree": 18, "disagree": 1, "too_close_to_tell": 9}, "mean_difference": 0.0389, "mean_absolute_difference_as_percent_of_the_mean_size": 6.9, "mean_absolute_difference_in_changes_between_members_as_percent_of_their_mean_size": 94.0}, "HSE06-D3(BJ) against r²SCAN+rVV10": {"on_each_member's_sign": {"agree": 8, "disagree": 0}, "on_each_pair's_order": {"agree": 19, "disagree": 0, "too_close_to_tell": 9}, "mean_difference": -0.00162, "mean_absolute_difference_as_percent_of_the_mean_size": 1.2, "mean_absolute_difference_in_changes_between_members_as_percent_of_their_mean_size": 32.8}}}, {"quantity": "the rise of the mean electrostatic potential at the semiconductor's atoms against the polar layer's as the polar layer's dipole turns towards the semiconductor, in V", "methods_and_checks": ["Plane-wave PAW DFT in VASP, for free-standing layers with static nuclei, each in its method's own structure. Any values in HSE06 or the RPA are instead single points on the r²SCAN+rVV10 structures. Each layer's type of structure is assumed, and it may never have been made in that form. These junctions weren't checked against measurements."], "members": [{"member": "BN, with CuBiP₂Se₆ strained by +0.77%", "note": "Its own record lists a doubt.", "r²SCAN+rVV10": 0.3, "rev-vdW-DF2": 0.312, "optB86b-vdW": 0.31, "HSE06": 0.294}, {"member": "GaSe, with CuBiP₂Se₆ strained by −0.93%", "note": "Its own record lists a doubt.", "r²SCAN+rVV10": 0.27, "rev-vdW-DF2": 0.274, "optB86b-vdW": 0.277, "HSE06": 0.267}, {"member": "HfSe₂, with CuBiP₂Se₆ strained by −1%", "note": "Its own record lists a doubt.", "r²SCAN+rVV10": 0.288, "rev-vdW-DF2": 0.311, "optB86b-vdW": 0.314, "HSE06": 0.281}, {"member": "MoSe₂, with CuBiP₂Se₆ strained by +0.71%", "note": "Its own record lists a doubt.", "r²SCAN+rVV10": 0.3, "rev-vdW-DF2": 0.343, "optB86b-vdW": 0.346, "HSE06": 0.302}, {"member": "PtSe₂, with CuBiP₂Se₆ strained by −2.62%", "note": "Its own record lists a doubt.", "r²SCAN+rVV10": 0.213, "rev-vdW-DF2": 0.216, "optB86b-vdW": 0.212, "HSE06": 0.23}, {"member": "SnSe₂, with CuBiP₂Se₆ strained by +0.78%", "note": "Its own record lists a doubt.", "r²SCAN+rVV10": 0.254, "rev-vdW-DF2": 0.264, "optB86b-vdW": 0.269, "HSE06": 0.251}, {"member": "WSe₂, with CuBiP₂Se₆ strained by +0.74%", "note": "Its own record lists a doubt.", "r²SCAN+rVV10": 0.3, "rev-vdW-DF2": 0.339, "optB86b-vdW": 0.342, "HSE06": 0.301}, {"member": "ZrSe₂, with CuBiP₂Se₆ strained by +0.14%", "note": "Its own record lists a doubt.", "r²SCAN+rVV10": 0.281, "rev-vdW-DF2": 0.311, "optB86b-vdW": 0.314, "HSE06": 0.273}], "agreement": {"margin": 0.01, "all methods": {"on_each_member's_sign": {"agree": 8, "disagree": 0}, "on_each_pair's_order": {"agree": 20, "disagree": 0, "too_close_to_tell": 8}}, "rev-vdW-DF2 against r²SCAN+rVV10": {"on_each_member's_sign": {"agree": 8, "disagree": 0}, "on_each_pair's_order": {"agree": 21, "disagree": 0, "too_close_to_tell": 7}, "mean_difference": 0.0205, "mean_absolute_difference_as_percent_of_the_mean_size": 7.4, "mean_absolute_difference_in_changes_between_members_as_percent_of_their_mean_size": 56.2}, "optB86b-vdW against r²SCAN+rVV10": {"on_each_member's_sign": {"agree": 8, "disagree": 0}, "on_each_pair's_order": {"agree": 21, "disagree": 0, "too_close_to_tell": 7}, "mean_difference": 0.0223, "mean_absolute_difference_as_percent_of_the_mean_size": 8.2, "mean_absolute_difference_in_changes_between_members_as_percent_of_their_mean_size": 62.4}, "HSE06 against r²SCAN+rVV10": {"on_each_member's_sign": {"agree": 8, "disagree": 0}, "on_each_pair's_order": {"agree": 23, "disagree": 0, "too_close_to_tell": 5}, "mean_difference": -0.000875, "mean_absolute_difference_as_percent_of_the_mean_size": 2.1, "mean_absolute_difference_in_changes_between_members_as_percent_of_their_mean_size": 25.7}}}, {"quantity": "the rise of the semiconductor's valence edge against the polar layer's as the polar layer's dipole turns towards the semiconductor, in eV", "methods_and_checks": ["Plane-wave PAW DFT in VASP, for free-standing layers with static nuclei, each in its method's own structure. Any values in HSE06 or the RPA are instead single points on the r²SCAN+rVV10 structures. Each layer's type of structure is assumed, and it may never have been made in that form. These junctions weren't checked against measurements."], "members": [{"member": "BN, with CuBiP₂Se₆ strained by +0.77%", "note": "Its own record lists a doubt.", "r²SCAN+rVV10": -0.269, "rev-vdW-DF2": -0.281, "optB86b-vdW": -0.273, "HSE06": -0.28}, {"member": "HfSe₂, with CuBiP₂Se₆ strained by −1%", "note": "Its own record lists a doubt.", "r²SCAN+rVV10": -0.283, "HSE06": -0.272}, {"member": "MoSe₂, with CuBiP₂Se₆ strained by +0.71%", "note": "Its own record lists a doubt.", "optB86b-vdW": -0.364}, {"member": "SnSe₂, with CuBiP₂Se₆ strained by +0.78%", "note": "Its own record lists a doubt.", "r²SCAN+rVV10": -0.24, "HSE06": -0.216}, {"member": "ZrSe₂, with CuBiP₂Se₆ strained by +0.14%", "note": "Its own record lists a doubt.", "r²SCAN+rVV10": -0.273, "HSE06": -0.258}], "agreement": {"margin": 0.02, "all methods": {"on_each_member's_sign": {"agree": 4, "disagree": 0}, "on_each_pair's_order": {"agree": 3, "disagree": 0, "too_close_to_tell": 3}}, "HSE06 against r²SCAN+rVV10": {"on_each_member's_sign": {"agree": 4, "disagree": 0}, "on_each_pair's_order": {"agree": 3, "disagree": 0, "too_close_to_tell": 3}, "mean_difference": 0.00975, "mean_absolute_difference_as_percent_of_the_mean_size": 5.7, "mean_absolute_difference_in_changes_between_members_as_percent_of_their_mean_size": 82.0}}}, {"quantity": "the rise of the semiconductor's conduction edge against the polar layer's as the polar layer's dipole turns towards the semiconductor, in eV", "methods_and_checks": ["Plane-wave PAW DFT in VASP, for free-standing layers with static nuclei, each in its method's own structure. Any values in HSE06 or the RPA are instead single points on the r²SCAN+rVV10 structures. Each layer's type of structure is assumed, and it may never have been made in that form. These junctions weren't checked against measurements."], "members": [{"member": "BN, with CuBiP₂Se₆ strained by +0.77%", "note": "Its own record lists a doubt.", "rev-vdW-DF2": -0.359, "optB86b-vdW": -0.354, "HSE06": -0.384}, {"member": "HfSe₂, with CuBiP₂Se₆ strained by −1%", "note": "Its own record lists a doubt.", "r²SCAN+rVV10": -0.284, "rev-vdW-DF2": -0.346, "optB86b-vdW": -0.344, "HSE06": -0.282}, {"member": "MoSe₂, with CuBiP₂Se₆ strained by +0.71%", "note": "Its own record lists a doubt.", "r²SCAN+rVV10": -0.342, "HSE06": -0.351}, {"member": "WSe₂, with CuBiP₂Se₆ strained by +0.74%", "note": "Its own record lists a doubt.", "r²SCAN+rVV10": -0.344, "HSE06": -0.353}, {"member": "ZrSe₂, with CuBiP₂Se₆ strained by +0.14%", "note": "Its own record lists a doubt.", "r²SCAN+rVV10": -0.262, "rev-vdW-DF2": -0.331, "optB86b-vdW": -0.328, "HSE06": -0.259}], "agreement": {"margin": 0.02, "all methods": {"on_each_member's_sign": {"agree": 5, "disagree": 0}, "on_each_pair's_order": {"agree": 5, "disagree": 0, "too_close_to_tell": 3}}, "r²SCAN+rVV10 against HSE06": {"on_each_member's_sign": {"agree": 4, "disagree": 0}, "on_each_pair's_order": {"agree": 5, "disagree": 0, "too_close_to_tell": 1}, "mean_difference": 0.00325, "mean_absolute_difference_as_percent_of_the_mean_size": 1.8, "mean_absolute_difference_in_changes_between_members_as_percent_of_their_mean_size": 13.4}, "rev-vdW-DF2 against HSE06": {"on_each_member's_sign": {"agree": 3, "disagree": 0}, "on_each_pair's_order": {"agree": 1, "disagree": 0, "too_close_to_tell": 2}, "mean_difference": -0.037, "mean_absolute_difference_as_percent_of_the_mean_size": 17.4, "mean_absolute_difference_in_changes_between_members_as_percent_of_their_mean_size": 77.6}, "optB86b-vdW against HSE06": {"on_each_member's_sign": {"agree": 3, "disagree": 0}, "on_each_pair's_order": {"agree": 1, "disagree": 0, "too_close_to_tell": 2}, "mean_difference": -0.0337, "mean_absolute_difference_as_percent_of_the_mean_size": 17.4, "mean_absolute_difference_in_changes_between_members_as_percent_of_their_mean_size": 79.2}}}, {"quantity": "the gap with the dipole towards the semiconductor, in eV", "methods_and_checks": ["Plane-wave PAW DFT in VASP, for free-standing layers with static nuclei, each in its method's own structure. Any values in HSE06 or the RPA are instead single points on the r²SCAN+rVV10 structures. Each layer's type of structure is assumed, and it may never have been made in that form. These junctions weren't checked against measurements."], "members": [{"member": "BN, with CuBiP₂Se₆ strained by +0.77%", "note": "Its own record lists a doubt.", "r²SCAN+rVV10": 1.647, "rev-vdW-DF2": 1.163, "optB86b-vdW": 1.179, "HSE06": 2.195}, {"member": "GaSe, with CuBiP₂Se₆ strained by −0.93%", "note": "Its own record lists a doubt.", "r²SCAN+rVV10": 1.69, "rev-vdW-DF2": 1.145, "optB86b-vdW": 1.187, "HSE06": 2.194}, {"member": "HfSe₂, with CuBiP₂Se₆ strained by −1%", "note": "Its own record lists a doubt.", "r²SCAN+rVV10": 0.745, "rev-vdW-DF2": 0.469, "optB86b-vdW": 0.456, "HSE06": 1.191}, {"member": "MoSe₂, with CuBiP₂Se₆ strained by +0.71%", "note": "Its own record lists a doubt.", "r²SCAN+rVV10": 1.542, "rev-vdW-DF2": 1.149, "optB86b-vdW": 1.166, "HSE06": 1.925}, {"member": "PtSe₂, with CuBiP₂Se₆ strained by −2.62%", "note": "Its own record lists a doubt.", "r²SCAN+rVV10": 1.308, "rev-vdW-DF2": 1.071, "optB86b-vdW": 1.097, "HSE06": 1.729}, {"member": "SnSe₂, with CuBiP₂Se₆ strained by +0.78%", "note": "Its own record lists a doubt.", "r²SCAN+rVV10": 0.659, "rev-vdW-DF2": 0.514, "optB86b-vdW": 0.518, "HSE06": 1.107}, {"member": "WSe₂, with CuBiP₂Se₆ strained by +0.74%", "note": "Its own record lists a doubt.", "r²SCAN+rVV10": 1.339, "rev-vdW-DF2": 0.959, "optB86b-vdW": 0.973, "HSE06": 1.704}, {"member": "ZrSe₂, with CuBiP₂Se₆ strained by +0.14%", "note": "Its own record lists a doubt.", "r²SCAN+rVV10": 0.639, "HSE06": 1.09}]}, {"quantity": "the gap with the dipole away from the semiconductor, in eV", "methods_and_checks": ["Plane-wave PAW DFT in VASP, for free-standing layers with static nuclei, each in its method's own structure. Any values in HSE06 or the RPA are instead single points on the r²SCAN+rVV10 structures. Each layer's type of structure is assumed, and it may never have been made in that form. These junctions weren't checked against measurements."], "members": [{"member": "BN, with CuBiP₂Se₆ strained by +0.77%", "note": "Its own record lists a doubt.", "r²SCAN+rVV10": 1.639, "rev-vdW-DF2": 1.148, "optB86b-vdW": 1.163, "HSE06": 2.192}, {"member": "GaSe, with CuBiP₂Se₆ strained by −0.93%", "note": "Its own record lists a doubt.", "r²SCAN+rVV10": 1.687, "rev-vdW-DF2": 1.087, "optB86b-vdW": 1.139, "HSE06": 2.159}, {"member": "HfSe₂, with CuBiP₂Se₆ strained by −1%", "note": "Its own record lists a doubt.", "r²SCAN+rVV10": 0.949, "rev-vdW-DF2": 0.523, "optB86b-vdW": 0.516, "HSE06": 1.297}, {"member": "MoSe₂, with CuBiP₂Se₆ strained by +0.71%", "note": "Its own record lists a doubt.", "r²SCAN+rVV10": 1.196, "rev-vdW-DF2": 0.707, "optB86b-vdW": 0.726, "HSE06": 1.572}, {"member": "PtSe₂, with CuBiP₂Se₆ strained by −2.62%", "note": "Its own record lists a doubt.", "r²SCAN+rVV10": 1.45, "rev-vdW-DF2": 1.065, "optB86b-vdW": 1.098, "HSE06": 1.889}, {"member": "SnSe₂, with CuBiP₂Se₆ strained by +0.78%", "note": "Its own record lists a doubt.", "r²SCAN+rVV10": 0.9, "rev-vdW-DF2": 0.756, "optB86b-vdW": 0.765, "HSE06": 1.351}, {"member": "WSe₂, with CuBiP₂Se₆ strained by +0.74%", "note": "Its own record lists a doubt.", "r²SCAN+rVV10": 0.996, "rev-vdW-DF2": 0.529, "optB86b-vdW": 0.545, "HSE06": 1.353}, {"member": "ZrSe₂, with CuBiP₂Se₆ strained by +0.14%", "note": "Its own record lists a doubt.", "r²SCAN+rVV10": 0.852, "rev-vdW-DF2": 0.444, "optB86b-vdW": 0.436, "HSE06": 1.208}], "agreement": {"margin": 0.02, "all methods": {"on_each_member's_sign": {"agree": 8, "disagree": 0}, "on_each_pair's_order": {"agree": 23, "disagree": 4, "too_close_to_tell": 1}}, "rev-vdW-DF2 against r²SCAN+rVV10": {"on_each_member's_sign": {"agree": 8, "disagree": 0}, "on_each_pair's_order": {"agree": 23, "disagree": 4, "too_close_to_tell": 1}, "mean_difference": -0.426, "mean_absolute_difference_as_percent_of_the_mean_size": 35.3, "mean_absolute_difference_in_changes_between_members_as_percent_of_their_mean_size": 35.6}, "optB86b-vdW against r²SCAN+rVV10": {"on_each_member's_sign": {"agree": 8, "disagree": 0}, "on_each_pair's_order": {"agree": 24, "disagree": 4}, "mean_difference": -0.41, "mean_absolute_difference_as_percent_of_the_mean_size": 33.9, "mean_absolute_difference_in_changes_between_members_as_percent_of_their_mean_size": 32.8}, "HSE06 against r²SCAN+rVV10": {"on_each_member's_sign": {"agree": 8, "disagree": 0}, "on_each_pair's_order": {"agree": 25, "disagree": 2, "too_close_to_tell": 1}, "mean_difference": 0.419, "mean_absolute_difference_as_percent_of_the_mean_size": 34.7, "mean_absolute_difference_in_changes_between_members_as_percent_of_their_mean_size": 21.0}}}]}